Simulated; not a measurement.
{"formula": "FrAtCl4", "space_group": "C2/c", "property": "relaxed structure and formation energy", "method": {"name": "r²SCAN+rVV10", "program": "our DFT code", "known_error": "On compounds with a large volume per atom in our tests, it missed measured formation enthalpies by 0.06 eV per atom and volumes by 1.7% on average."}, "notes": ["The values with spin–orbit coupling rest on a further run, with no atom moved. All the others leave it out. In our tests on six compounds, our DFT code and VASP differed by 0.01 eV per atom on average in the coupling's effect on the formation energy.", "The hull is built from a list of measured and predicted phases of these elements, in the same method. Most of those were relaxed by a learned potential and then loosely by DFT, which in a few left the potential's cell as it was.", "A label such as Cl1 counts that element's sites, in the structure's order.", "Nearly all the compounds of At and Fr from which the hull is built are copies of like elements' compounds, so a missing competing phase is likelier than usual.", "Spin–orbit coupling, left out unless a result names it, is strong in At. In our r²SCAN tests it raised four astatides' formation energies by 0.2 eV per At atom, lowered KAtF₄'s by as much, and narrowed the astatides' gaps by up to 0.9 eV.", "Astatine and francium have no stable isotopes, so this crystal is radioactive.", "The gap of a halide in r²SCAN+rVV10 is typically 25 to 35% too narrow, by our tests."], "structure": {"cell": {"a": 12.835, "b": 5.952, "c": 10.882, "beta": 96.54}, "sites": [["Fr", "4e", 0, 0.2507, 0.25], ["At", "4c", 0.25, 0.25, 0], ["Cl", "8f", 0.0517, 0.2471, 0.9258], ["Cl", "8f", 0.223, 0.0838, 0.646]], "relaxed_in": "r²SCAN+rVV10", "before_relaxation": {"source": "a guess, made by putting other elements into another crystal's structure, with its cell estimated from like compounds, by learned potentials and a fit to DFT's volumes", "space_group": "C2/c", "cell": {"a": 13.092, "b": 6.203, "c": 10.887, "beta": 102.35}, "sites": [["Fr", "4e", 0, 0.2335, 0.25], ["At", "4c", 0.25, 0.25, 0], ["Cl", "8f", 0.0467, 0.2594, 0.927], ["Cl", "8f", 0.2297, 0.0639, 0.6529]]}}, "values": {"formation_energy_eV_per_atom": -1.182, "energy_above_hull_meV_per_atom": 0, "band_gap_eV": 2.61, "gap_is_direct": true, "least_direct_gap_eV": 2.61, "density_g_per_cm3": 4.62, "volume_Å3_per_atom": 34.41, "magnetic_order": "none", "formation_energy_with_spin_orbit_eV_per_atom": -1.211, "band_gap_with_spin_orbit_eV": 2.52, "least_direct_gap_with_spin_orbit_eV": 2.54, "dimensions_of_bonding": 3, "is_polar": false, "nearest_neighbours_Å": {"At–Cl": 2.58, "Fr–Cl": 3.55}, "neighbours": {"Fr": "10 Cl at 3.55 to 3.77 Å", "At": "4 Cl (2 at 2.58 and 2 at 2.59 Å)", "Cl1": "1 At at 2.58 Å and 3 Fr (1 at 3.55, 1 at 3.57 and 1 at 3.66 Å)", "Cl2": "1 At at 2.59 Å and 2 Fr at 3.74 and 3.77 Å"}, "lowest_mixture_of_other_formulas": [{"formula": "FrAtCl6", "space_group": "R-3m", "share_of_atoms": 0.667, "formation_energy_eV_per_atom": -0.998, "structure_is_by_analogy": true}, {"formula": "FrAtCl2", "space_group": "R-3m", "share_of_atoms": 0.333, "formation_energy_eV_per_atom": -1.383, "structure_is_by_analogy": true}], "energy_above_that_mixture_meV_per_atom": -56}, "notes_on_the_results": {"notes": ["DFT reaches this structure both by itself and after a learned potential has taken the relaxation's first steps. No distortion of lower symmetry was looked for, except any that an order of spins or orbitals brings, so the crystal may be unstable against one.", "The formation energy is relative to bcc Fr (a calculated form, as the solid has never been made), solid At₂ (a calculated form, as the solid has never been made) and Cl₂ molecules.", "Another structure of this formula, one built by analogy with a form of KICl₄, in space group P2_1/c, lies 42 meV per atom above the crystal.", "The relaxed crystal is itself among the listed phases, one built by analogy with a form of CsICl₄.", "No moments survive from a start with parallel spins.", "The band gap is direct, at a point near k = (0.47, 0.38, 0.14). The valence bands are as high at a point near k = (0.89, 0.33, 0), to within 0.01 eV. The conduction bands are as low at the zone-boundary point k = (0.5, 0.5, −0.5), to within 0.01 eV. Here k is in the reciprocal axes of the conventional cell."]}, "run_times": {"relaxation_and_ground_state": ["The learned potential PET-MAD, first guess at the structure, which DFT may not use (12 atoms): 12 s on 4 vCPUs (AMD EPYC).", "Our DFT code, r²SCAN+rVV10 single point, 3 runs (12 atoms): from 36 s (16 k-points) to 2.0 min (24 k-points, spin-polarised) on 4 vCPUs (Intel Xeon), summing to 4.5 min.", "Our DFT code, r²SCAN+rVV10 single point (12 atoms, 108 k-points): 21 s on 16 vCPUs (Intel Xeon).", "Our DFT code, r²SCAN+rVV10 relaxation, 3 runs (12 atoms): from 10 s (24 k-points, 2 steps) to 69 s (24 k-points, 8 steps) on 16 vCPUs, summing to 97 s.", "Our DFT code, r²SCAN+rVV10 relaxation, unconverged (12 atoms, 24 k-points, 31 steps): 2.2 min on 16 vCPUs (AMD EPYC).", "Our DFT code, r²SCAN+rVV10 single point with band energies, 2 runs (12 atoms, 30 k-points): 23 s (bands at 41 k-points) and 29 s (bands at 66 k-points) on 16 vCPUs (Intel Xeon).", "Our DFT code, r²SCAN+rVV10 single point with band energies (12 atoms, 30 k-points, bands at 17 k-points): 50 s on 4 vCPUs (Intel Xeon).", "Our DFT code, r²SCAN+rVV10+SOC single point with band energies (12 atoms, 16 k-points, bands at 14 k-points): 68 s on 16 vCPUs (Intel Xeon).", "Together these used 2.0 vCPU-hours."]}}